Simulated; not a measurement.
{"series": "Selective deposition: Ru(EtCp)₂ [bis(ethylcyclopentadienyl)ruthenium] on a layer of triazole [1,2,4-triazole] on each surface", "what_changes": "the surface", "about": "These values are gathered from the members' own records, and the series may have further members that aren't given here. A pair of members is compared in the methods that have both. The methods disagree on it if two put it in opposite orders, each by more than any stated margin, and it's otherwise too close to tell if one is within that margin. Signs are counted likewise. A percentage is null where the mean size is within the margin. Agreement between methods doesn't show that they're right.", "quantities": [{"quantity": "the whole precursor's adsorption energy on the full layer, in eV", "methods_and_checks": ["Plane-wave PAW DFT on slabs in the DFT code. Learned potentials proposed the structures, r²SCAN+rVV10 converged them, and any other method is a single point on those. Energies have no zero-point terms. Each member has the fastest of its searched reactions, by transition-state theory at 250 °C and 10 Pa, so the sort can change along the series. A product can fall back until its by-product leaves, or until a further step uses it up, which is assumed to take a second. An H atom that splits off an arriving molecule on a metal is assumed not to return. The layer is one packing in a small periodic cell, on an ideal slab, and a missing molecule repeats in every cell. A real layer has a range of gaps, and boundaries and dirt, and can spread aside to make room. A co-reactant can also change it, as by hydrolysing a silane's remaining ligands. So these numbers don't say whether a real film grows. No barrier in a layer has been checked against a measurement. Forty cases on layers were searched again, from another seed and with twice the effort. In r²SCAN+rVV10, 76 bound states moved by 0.06 eV on average (5% of the binding), and three were lower by 0.2 to 0.9 eV. 126 reactions' tops moved by 0.15 eV (13% of their mean distance from the gas's level): 12 were lower by 0.2 to 1.3 eV, and 14 higher by 0.2 to 1.0. So the fastest rate at 250 °C moved over a hundredfold on 17 of 75 faces. Both searches share their potentials and their rules for sites, and can miss the same path. These are calculated steps on ideal slabs, and no forecast of whether or where a film grows, even where the methods agree. A rule that we built on such steps called 22 of 50 published cases of selective deposition rightly (44%), where always saying “no selectivity” gets 25."], "members": [{"member": "amorphous Si₃N₄ with 4.3 NH₂ and 4.3 NH per nm²", "r²SCAN+rVV10": -0.89, "rev-vdW-DF2": -0.8, "optB88-vdW": -1.09, "HSE06-D3(BJ)": -0.95, "ωB97M-V": -1.01}, {"member": "bare Ru(0001)", "r²SCAN+rVV10": -0.89, "rev-vdW-DF2": -0.71, "optB88-vdW": -0.96}]}, {"quantity": "the energy of the fastest reaction's top on the full layer, from the reactants, in eV"}, {"quantity": "the whole precursor's adsorption energy on the layer with one molecule missing, in eV", "methods_and_checks": ["Plane-wave PAW DFT on slabs in the DFT code. Learned potentials proposed the structures, r²SCAN+rVV10 converged them, and any other method is a single point on those. Energies have no zero-point terms. Each member has the fastest of its searched reactions, by transition-state theory at 250 °C and 10 Pa, so the sort can change along the series. A product can fall back until its by-product leaves, or until a further step uses it up, which is assumed to take a second. An H atom that splits off an arriving molecule on a metal is assumed not to return. The layer is one packing in a small periodic cell, on an ideal slab, and a missing molecule repeats in every cell. A real layer has a range of gaps, and boundaries and dirt, and can spread aside to make room. A co-reactant can also change it, as by hydrolysing a silane's remaining ligands. So these numbers don't say whether a real film grows. No barrier in a layer has been checked against a measurement. Forty cases on layers were searched again, from another seed and with twice the effort. In r²SCAN+rVV10, 76 bound states moved by 0.06 eV on average (5% of the binding), and three were lower by 0.2 to 0.9 eV. 126 reactions' tops moved by 0.15 eV (13% of their mean distance from the gas's level): 12 were lower by 0.2 to 1.3 eV, and 14 higher by 0.2 to 1.0. So the fastest rate at 250 °C moved over a hundredfold on 17 of 75 faces. Both searches share their potentials and their rules for sites, and can miss the same path. These are calculated steps on ideal slabs, and no forecast of whether or where a film grows, even where the methods agree. A rule that we built on such steps called 22 of 50 published cases of selective deposition rightly (44%), where always saying “no selectivity” gets 25."], "members": [{"member": "amorphous Si₃N₄ with 4.3 NH₂ and 4.3 NH per nm²", "r²SCAN+rVV10": -1.12, "rev-vdW-DF2": -0.96, "optB88-vdW": -1.36, "HSE06-D3(BJ)": -1.13, "ωB97M-V": -1.32}, {"member": "bare Ru(0001)", "r²SCAN+rVV10": -1.07, "rev-vdW-DF2": -0.88, "optB88-vdW": -1.21}]}, {"quantity": "the energy of the fastest reaction's top on the layer with one molecule missing, from the reactants, in eV"}]}